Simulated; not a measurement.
{"series": "The (1 1 10)[1-10] symmetric tilt boundary in C11b crystals", "what_changes": "the crystal", "about": "These values are gathered from the members' own records, and the series may have further members that aren't given here. A pair of members is compared in the methods that have both. The methods disagree on it if two put it in opposite orders, each by more than any stated margin, and it's otherwise too close to tell if one is within that margin. Signs are counted likewise. A percentage is null where the mean size is within the margin. Agreement between methods doesn't show that they're right.", "quantities": [{"quantity": "the boundary's energy, in J/m²", "methods_and_checks": [{"for": ["MoSi2"], "about": "DFT at 0 K in the DFT code, on the lowest form that a search with potentials found, but for any that was set aside. r²SCAN relaxed it, and PBEsol and RPBE are single points, scaled to their own bulk volumes. The boundary has the crystal's own composition. The parted faces keep the boundary's repeat, with no larger reconstruction, and may keep part of the boundary. A larger repeat or a further search may find a weaker cut. Our energies of conducting compounds' boundaries have no lab check, as we found no usable measurement."}, {"for": ["WSi2"], "about": "DFT at 0 K in the DFT code, on the lowest form that a search with potentials found, but for any that was set aside. r²SCAN relaxed it, and PBEsol and RPBE are single points, scaled to their own bulk volumes. The boundary has the crystal's own composition. The parted faces keep the boundary's repeat, or a small multiple of it, with no larger reconstruction, and may keep part of the boundary. A larger repeat or a further search may find a weaker cut. Our energies of conducting compounds' boundaries have no lab check, as we found no usable measurement."}], "members": [{"member": "MoSi2", "r²SCAN": 2.257, "PBEsol": 2.22, "RPBE": 2.018}, {"member": "WSi2", "r²SCAN": 2.403, "PBEsol": 2.332, "RPBE": 2.128}], "agreement": {"margin": 0.02, "all methods": {"on_each_member's_sign": {"agree": 2, "disagree": 0}, "on_each_pair's_order": {"agree": 1, "disagree": 0}}, "PBEsol against r²SCAN": {"on_each_member's_sign": {"agree": 2, "disagree": 0}, "on_each_pair's_order": {"agree": 1, "disagree": 0}, "mean_difference": -0.054, "mean_absolute_difference_as_percent_of_the_mean_size": 2.3, "mean_absolute_difference_in_changes_between_members_as_percent_of_their_mean_size": 23.3}, "RPBE against r²SCAN": {"on_each_member's_sign": {"agree": 2, "disagree": 0}, "on_each_pair's_order": {"agree": 1, "disagree": 0}, "mean_difference": -0.257, "mean_absolute_difference_as_percent_of_the_mean_size": 11.0, "mean_absolute_difference_in_changes_between_members_as_percent_of_their_mean_size": 24.7}}}, {"quantity": "the work of separation, in J/m²", "methods_and_checks": [{"for": ["MoSi2"], "about": "DFT at 0 K in the DFT code, on the lowest form that a search with potentials found, but for any that was set aside. r²SCAN relaxed it, and PBEsol and RPBE are single points, scaled to their own bulk volumes. The boundary has the crystal's own composition. The parted faces keep the boundary's repeat, with no larger reconstruction, and may keep part of the boundary. A larger repeat or a further search may find a weaker cut. Our energies of conducting compounds' boundaries have no lab check, as we found no usable measurement."}, {"for": ["WSi2"], "about": "DFT at 0 K in the DFT code, on the lowest form that a search with potentials found, but for any that was set aside. r²SCAN relaxed it, and PBEsol and RPBE are single points, scaled to their own bulk volumes. The boundary has the crystal's own composition. The parted faces keep the boundary's repeat, or a small multiple of it, with no larger reconstruction, and may keep part of the boundary. A larger repeat or a further search may find a weaker cut. Our energies of conducting compounds' boundaries have no lab check, as we found no usable measurement."}], "members": [{"member": "MoSi2", "r²SCAN": 2.96, "PBEsol": 3.36, "RPBE": 2.54}, {"member": "WSi2", "r²SCAN": 3.0, "PBEsol": 3.4, "RPBE": 2.54}], "agreement": {"margin": 0.04, "all methods": {"on_each_member's_sign": {"agree": 2, "disagree": 0}, "on_each_pair's_order": {"agree": 0, "disagree": 0, "too_close_to_tell": 1}}, "PBEsol against r²SCAN": {"on_each_member's_sign": {"agree": 2, "disagree": 0}, "on_each_pair's_order": {"agree": 0, "disagree": 0, "too_close_to_tell": 1}, "mean_difference": 0.4, "mean_absolute_difference_as_percent_of_the_mean_size": 13.4, "mean_absolute_difference_in_changes_between_members_as_percent_of_their_mean_size": 0.0}, "RPBE against r²SCAN": {"on_each_member's_sign": {"agree": 2, "disagree": 0}, "on_each_pair's_order": {"agree": 0, "disagree": 0, "too_close_to_tell": 1}, "mean_difference": -0.44, "mean_absolute_difference_as_percent_of_the_mean_size": 14.8, "mean_absolute_difference_in_changes_between_members_as_percent_of_their_mean_size": 100.0}}}, {"quantity": "the excess volume, in Å³/Å²", "methods_and_checks": [{"for": ["MoSi2"], "about": "DFT at 0 K in the DFT code, on the lowest form that a search with potentials found, but for any that was set aside. r²SCAN relaxed it, and PBEsol and RPBE are single points, scaled to their own bulk volumes. The boundary has the crystal's own composition. The parted faces keep the boundary's repeat, with no larger reconstruction, and may keep part of the boundary. A larger repeat or a further search may find a weaker cut. Our energies of conducting compounds' boundaries have no lab check, as we found no usable measurement."}, {"for": ["WSi2"], "about": "DFT at 0 K in the DFT code, on the lowest form that a search with potentials found, but for any that was set aside. r²SCAN relaxed it, and PBEsol and RPBE are single points, scaled to their own bulk volumes. The boundary has the crystal's own composition. The parted faces keep the boundary's repeat, or a small multiple of it, with no larger reconstruction, and may keep part of the boundary. A larger repeat or a further search may find a weaker cut. Our energies of conducting compounds' boundaries have no lab check, as we found no usable measurement."}], "members": [{"member": "MoSi2", "r²SCAN": 0.29}, {"member": "WSi2", "r²SCAN": 0.3}]}]}